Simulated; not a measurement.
{"title": "Diffusion of Al through hexagonal NbN, as an interstitial", "series": ["Al in conducting nitrides, between the sites", "Guests in hexagonal NbN, between the sites"], "method": "Plane-wave PAW DFT in our DFT code, in a neutral periodic cell of the ideal crystal, of fixed size, at 0 K, with no zero-point energy or spin–orbit coupling. The learned potential PET-OMat-S 1.0 proposed starting structures, and gives none of the values. r²SCAN relaxed them with quicker settings: a 2×2×2 k-mesh, a smearing of 0.2 eV, coarser grids, larger cores for a host's late metals, and plane waves that fade out around 390 eV. r²SCAN's energies are single points at those structures, on a 6×6×6 mesh (interpolated from a coarser one) with that cutoff at 510 eV and a search for lower electronic and magnetic states, and are extrapolated from a smearing of 0.1 eV to none. PBEsol, RPBE and optB86b-vdW gave single points on the coarse mesh, with spin only where r²SCAN has moments and with those structures stretched to each one's own lattice, and take r²SCAN's correction for the mesh. HSE06 did likewise at r²SCAN's lattice, for r²SCAN's lowest form and highest saddle alone, though a hybrid on so coarse a mesh is unreliable in a conductor.", "search": "The potential found 8 forms and tried 58 paths between them. r²SCAN then made 17 relaxations, screened the saddles that could matter by single points, and made 12 climbing-image elastic bands, from bent starts. No saddle's vibrations were calculated. The search lets the guest push out a host atom that stays near, but adds no other defect to the ideal crystal. This is diffusion through the perfect lattice, while in a real film grain boundaries are often much faster.", "definitions": "The migration barrier is the highest saddle of the lowest path found on which the guest can travel without end, over the defect's lowest form. The highest saddle over the guest's own element is the solution energy plus the barrier. The guest comes from face-centred cubic Al. A relaxation volume is by how much the defect would swell the crystal at a fixed shape (which the bulk modulus also assumes), and directions are on the conventional cell's three axes.", "known_errors": "Interstitials' barriers in compounds haven't been checked against measurements. In tests, a final mesh 1.6 times as dense moved 9 barriers by 0.01 eV on average (0.4% of their size, and 0.03 eV at most), and 21 vacancies' formation energies by 0.03 eV on average (1.4% of their size, and 0.13 eV at most). Cells of twice the size moved 14 barriers by 0.09 eV on average (3.0% of their size, and 0.39 eV at most), and 12 vacancies' formation energies by 0.07 eV on average (2.3% of their size, and 0.29 eV at most). VASP in our DFT code's place moved 7 barriers by 0.01 eV on average (0.3% of their size, and 0.02 eV at most), and 4 vacancies' formation energies by 0.01 eV on average (0.3% of their size, and 0.02 eV at most). The search can miss a lower path or form. Of 53 routes that a test searched again, twice as hard and with other potentials, 4 ended with a saddle or a resting form over 0.1 eV lower, and 2 with one that much higher, by up to 23% of the barrier. ", "host": {"name": "hexagonal NbN", "structure": "WC type", "space_group": "P-6m2 (187)", "r²SCAN lattice constants, Å": [2.953, 2.953, 2.876], "r²SCAN bulk modulus, GPa": 332, "supercell": "128 sites, at least 11.5 Å from their images", "formation energy, eV per atom": {"r²SCAN": -1.33, "PBEsol": -1.33, "RPBE": -0.95, "optB86b-vdW": -1.34}, "r²SCAN mean Bader charges, e": {"Nb": 1.59, "N": -1.59}, "r²SCAN chemical potentials, in eV from the pure elements'": {"Nb-rich": {"Nb": 0.0, "N": -2.66}, "N-rich": {"Nb": -2.66, "N": 0.0}}}, "values": {"migration barrier, eV": {"r²SCAN": 3.13, "PBEsol": 3.02, "RPBE": 2.7, "optB86b-vdW": 2.97, "HSE06": 2.87}, "solution energy, eV": {"r²SCAN": 7.7, "PBEsol": 7.83, "RPBE": 7.53, "optB86b-vdW": 7.62}, "highest saddle over the guest's own element, eV": {"r²SCAN": 10.83, "PBEsol": 10.85, "RPBE": 10.23, "optB86b-vdW": 10.59}, "directions": "That barrier is for travel within the (0 0 1) plane or any equivalent.", "migration barrier in all three dimensions (an upper bound), eV": {"r²SCAN": 4.01, "PBEsol": 3.96, "RPBE": 3.67, "optB86b-vdW": 3.88}, "agreement": "r²SCAN, PBEsol, RPBE and optB86b-vdW put the migration barrier from 2.70 to 3.13 eV, a spread of 14% of r²SCAN's value."}, "rates": {"about": "Each is log₁₀ of a rate in s⁻¹, as ν exp(−E/kT) with that functional's energy. ν is 6.3 THz, the frequency in a sine-shaped well of the limiting hop's r²SCAN height, length and mass. That leaves out the entropy and the number of equivalent hops, which can add two or more decades, and an error of 0.1 eV is 0.75 decades at 400 °C.", "one interstitial's passages over the highest saddle": {"100 °C": {"r²SCAN": -29.4, "PBEsol": -28.0, "RPBE": -23.7, "optB86b-vdW": -27.3}, "400 °C": {"r²SCAN": -10.6, "PBEsol": -9.8, "RPBE": -7.4, "optB86b-vdW": -9.4}, "800 °C": {"r²SCAN": -1.9, "PBEsol": -1.4, "RPBE": 0.1, "optB86b-vdW": -1.2}}}, "the lowest form, in r²SCAN": {"form": "The guest lies off the sites, 1.7 Å from the nearest.", "guest's nearest atoms' distances, Å": {"N": [1.8, 1.8, 1.8]}, "guest's Bader charge, e": 1.66, "guest's Bader volume, Å³": 5.2, "guest's moment, μB": 0.0, "relaxation volume, Å³": 15.4, "atoms around the guest (x y z from it, Å)": "N -1.56 0.90 0.00; N 1.56 0.90 0.00; N 0.00 -1.80 0.00; Nb 0.00 1.83 1.53; Nb -1.58 -0.91 1.53; Nb 1.58 -0.91 1.53; Nb 0.00 1.83 -1.53; Nb -1.58 -0.91 -1.53; Nb 1.58 -0.91 -1.53; N -1.49 0.86 2.90; N 1.49 0.86 2.90; N 0.00 -1.73 2.90; N -1.49 0.86 -2.91; N 1.49 0.86 -2.91; N 0.00 -1.73 -2.91; N 0.00 3.43 0.00; N -2.97 -1.71 0.00; N 2.97 -1.71 0.00"}, "the highest saddle, in r²SCAN": {"on a hop in which": "the guest moves 1.85 Å, an atom of Nb moves 1.43 Å and an atom of Nb moves 1.01 Å", "guest's nearest atoms' distances, Å": {"N": [1.77, 1.77], "Nb": [2.28]}, "guest's Bader charge, e": 1.84, "guest's Bader volume, Å³": 5.3, "guest's moment, μB": 0.0, "relaxation volume, Å³": 22.1, "atoms around the guest (x y z from it, Å)": "N -0.80 1.43 0.67; N 0.84 -1.40 0.67; Nb -1.05 -0.60 -1.94; Nb -0.83 -0.48 2.11; Nb 0.76 2.20 -0.98; Nb 2.28 -0.45 -0.98; N 2.19 1.26 0.49; N -2.29 -1.32 0.65; N -0.70 1.40 -2.50; N 0.87 -1.30 -2.50; Nb 0.73 2.15 1.97; Nb 2.23 -0.45 1.97; Nb -2.22 2.11 -0.94; Nb 0.71 -2.98 -0.94"}, "path": {"about": "Energies here are r²SCAN's with the quicker settings, over form A, which is the lowest with the final ones. These hops can be repeated without end, and each round advances the guest by 2.56 Å along [1 -1 0] on average.", "forms": {"A": {"energy, eV": 0.0, "form": "The guest lies off the sites, 1.7 Å from the nearest."}, "B": {"energy, eV": 1.4, "form": "The guest lies off the sites, 0.73 Å from the nearest. Empty or shared sites: Nb (0.7 Å from the guest), Nb (3.6 Å from the guest). An atom of Nb (2.2 Å from the guest) lies off the sites, 2.01 Å from an atom of N. An atom of Nb (4.6 Å from the guest) lies off the sites, 1.93 Å from an atom of N."}}, "hops": [{"from": "A", "to": "B", "in which": "the guest moves 1.85 Å, an atom of Nb moves 1.43 Å and an atom of Nb moves 1.01 Å", "top, eV": 3.15}, {"from": "B", "to": "A", "in which": "the guest moves 1.85 Å, an atom of Nb moves 1.43 Å and an atom of Nb moves 1.01 Å", "top, eV": 3.15}]}, "run_times": ["r²SCAN relaxation of the perfect supercell, in our DFT code (128 atoms): 78 s on 16 vCPUs (AMD EPYC).", "r²SCAN single points at the full cutoff, on the fine mesh with a search for lower electronic states, and on the coarse mesh, in our DFT code, 5 runs (128 to 129 atoms): 542 to 988 s each on 16 vCPUs (AMD EPYC).", "single points in PBEsol, RPBE, optB86b-vdW, in our DFT code, 2 runs (128 to 129 atoms): 111 to 903 s each on 8 vCPUs (AMD EPYC).", "relaxations of a reference crystal or molecule in each functional, in our DFT code, 8 runs (1 to 2 atoms): 6 to 23 s each on 8 vCPUs (AMD EPYC, Intel Xeon).", "a search for forms and paths with the learned potential PET-OMat-S 1.0, which only proposes structures (129 atoms): 1,087 s on 8 vCPUs (Intel Xeon).", "a stretch of the search for the lowest path, which is many r²SCAN relaxations and elastic bands, in our DFT code, 4 runs (129 atoms): 2,690 to 3,052 s each on 16 vCPUs (AMD EPYC, Intel Xeon).", "single points in HSE06, in our DFT code (129 atoms): 47 s on one H200."]}